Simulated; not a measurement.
{"film": "amorphous In–Ga–Sn oxide (In:Ga:Sn = 4:1:1)", "defect": "one H in an oxygen vacancy", "series": "Single H atoms in oxygen vacancies in amorphous In–Ga–Sn oxide (In:Ga:Sn = 4:1:1), from site to site", "method": "Plane-wave PAW DFT in our DFT code, at the one k-point (¼, ¼, ¼) and at the film's own fixed lattice. r²SCAN found the structures, with the middle of a smooth cutoff at 330 eV in the searches and then at 540 eV. HSE06, DD-PBE0 and HISS are single points at those structures, at 510 eV. DD-PBE0 has 1/ε∞ = 0.254 of exact exchange, by the film's calculated ε∞, and HISS is a double range-separated hybrid. An even number of electrons was relaxed without spin, and then tested for a lower magnetic state in r²SCAN, but in the hybrids only at saddles with a narrow gap. \"HSE06, relaxed\" is no single point, but has each structure converged again in HSE06. At each charge DFT relaxed starting structures about the site, and for a full shell that stayed there a learned potential proposed more. The lowest form at the site was taken, which needn't be the lowest in the cell. Where hops were searched, it then settled, step by step, into any lower minimum that it reaches with its electrons kept, either over less than 0.2 eV or, if that minimum is no hop away, by a way no higher than its lowest hop. Values are for the settled form unless they say otherwise. Only forms with the H on metal were searched, and a hydroxyl beside trapped electrons may lie lower, as one did by 1.1 eV in r²SCAN in a cell of amorphous SnO₂. Further electrons count as the defect's if a metal within 4.2 Å of the H has a good share of them, so their trap may be a new bond beside it. Some starts at −1 moved metals, an O or the H by 1 to 3 Å to make room for one, and how fast such a form arises is unknown. The learned potential followed up only the first round of those starts, and only where that gave a new or lower form. A hop moves an O or H by over 1.5 Å to another site, or changes what an H is bonded to. It keeps any trapped electrons at every minimum and saddle on its way, and in r²SCAN has a barrier back of at least 0.15 eV. Its barrier is r²SCAN's highest saddle over the start, with no zero-point energy or correction for images. Where it has several, those within 0.1 eV of that one were tested too, and some lower ones, as where its prefactor is large. Its rate adds the waiting time over any of them that lengthens the wait by a quarter or more in some method. An untested one may still be the slowest. A rate is along that one way, and counts no time in any minimum but the start. A hop's end may fall further. A single hop may be undone, so these aren't the activation energies of diffusion. Climbing-image nudged elastic bands (NEBs) ran towards the likeliest neighbouring minima. A saddle was sought at each hump, and any that converged was relaxed down both sides, until saddles, or NEBs with no hump, joined the two ends, or a few rounds had run. The lowest hops found are given, with each sort of end in turn. Rates are from harmonic transition-state theory with quantum modes and no thermal expansion, times Skodje and Truhlar's tunnelling factor for a parabolic barrier. A prefactor is one saddle's rate divided by exp(−barrier/kT), so it includes the zero-point energy, which the barrier leaves out. Every method's rate has r²SCAN's prefactor, in which any other mode within 15 cm⁻¹ of zero counts as 15. The modes are the whole cell's, at the lower cutoff. Structures and charges are r²SCAN's. A metal counts as bonded to O and to H within 2.65 and 2.45 Å for In, 2.35 and 2.2 Å for Ga and 2.6 and 2.35 Å for Sn. A bond to O is broken or made if it passes that by 0.15 Å on both sides. Coordinates are in Å from the O, the vacant site, the H or the middle of two H.", "film's_making": "The film is modelled by 6 cubic and periodic cells of 155 atoms, with no surface and no hydrogen of their own. They're fully oxidised (In at +3, Ga at +3, Sn at +4), so no cation dopes them, and they have no carriers. A learned potential cooled each from a melt, at 30 K/ps from 1,900 to 700 K, at no pressure. Its cations began mixed at random, and cells so small can't show whether they would separate. r²SCAN relaxed the cells to zero pressure, though a cube keeps a shear stress, mostly of 1 to 2 GPa, and aged them: it put a vacancy (neutral, and +2) or a proton at each O, or a hydride beside each metal atom, relaxed, undid that and relaxed again, and kept forms that were over 0.04 eV lower with no O–O or metal–metal bond. A wider search can still find lower ones. A sputtered or ALD film isn't made so, and its structure may differ.", "known_errors": "A random sample of defects was repeated, across some tens of amorphous oxides of In or Sn with various other cations. At the same structures, 55 r²SCAN barriers differed in VASP by 0.04 eV (root mean square; 5% of their mean). Against the RPA at the same structures, 227 barriers differed by 14% of their mean in r²SCAN, 8% in HSE06, 7% in DD-PBE0 and 18% in HISS (root mean squares). On average r²SCAN's were 7% lower, and HISS's 7% higher. The following tests are of the same methods in amorphous In–Ga–Zn oxides, and not in this film. At 34 sites r²SCAN's search was repeated with twice the effort and another seed. Of their 50 lowest barriers, 37 stayed within 0.05 eV. The rest moved by a median of 24%, and three several-fold, mostly as the defect began in another form. At the full cutoff and with opposite finite differences, 12 hops' r²SCAN prefactors moved by 0.08 of a decade (root mean square; 20%), but the harmonic approximation itself wasn't tested. Converged again in cells eight times as large, in r²SCAN at the lower cutoff, 61 barriers moved by 0.10 eV (root mean square; 12% of their mean), and most where the defect rearranges the film widely. Nine more had saddles whose filled level lay over r²SCAN's conduction edge or within 0.3 eV of it, and at least four of those ionised. Even with their electrons kept at the defect, the nine fell by 25% on average (17% in HSE06 at those structures), and two by over 75%.", "lab_check": "Nothing that this method gives for defects in this film has been checked against measurements. Against six measured amorphous oxides with Sn or Mg, HSE06's gaps were on average 31% too narrow, and HISS's and DD-PBE0's 12 and 15% off (root mean squares). What follows is of the same method in oxides of In, Ga and Zn alone. We found no measured barrier or rate that is known to be this defect's, so these values are unchecked. Models of films' anneals and transistors' drift that were built on like calculations have missed their tests against measurements.", "cell": {"atoms": "In40 Ga10 Sn10 O95", "side_Å": 12.5, "film's_density_g/cm³": 6.61}, "site": "cell 3, site 104 (In3Sn), an O that was chosen at random, apart from its cell's others", "charges": [{"charge": "+1", "start": {"vacant_O_site_in_the_perfect_film": {"its_metals_(and_how_many_O_each_has)": "In at 2.16 Å (6 O), In at 2.17 Å (6 O), Sn at 2.20 Å (6 O), In at 2.49 Å (5 O)", "Bader_charge_e": -1.29, "electron's_potential_energy_over_the_mean_at_O_eV": -0.03}, "hydrogen_is": "H on metal", "hydrogen": [{"nearest_O_Å": 2.552, "its_metals": "In at 1.95 Å (5 O), In at 2.08 Å (5 O)", "Bader_charge_e": -0.47}]}, "search": "36 relaxations at neighbouring places, 22 NEBs and 30 saddles", "ionising": "It can give electrons to the conduction band, as it becomes a hydroxyl. In r²SCAN the lowest such way found has its top 1.62 eV over the start. That is only an upper bound, and has no rate, since the band lies well over its true edge at this k-point.", "hops": [{"hop": "from H on metal to a hydroxyl", "saddles_on_the_way": 1, "H_moves_Å": [1.37], "film's_change": {"furthest_move": "O by 0.45 Å"}, "saddle": {"its_unstable_mode_moves_most": "H", "hydrogen": [{"nearest_O_Å": 1.427, "next_O_Å": 2.64, "between_those_O_Å": 2.74, "nearest_O's_metals": "In at 2.04 Å (4 O), In at 2.14 Å (5 O), In at 2.20 Å (6 O)", "its_metals": "In at 2.09 Å (5 O), In at 2.29 Å (5 O)", "Bader_charge_e": -0.08}], "atoms_within_3.5_Å_of_the_moving_H_xyz": "H 0.00 0.00 0.00; O -0.26 -1.33 -0.44; In -1.50 1.41 0.39; In 1.34 0.73 1.71; O 0.44 -1.37 2.22; In 1.67 -1.97 -0.63; O -2.27 -0.35 1.38; O -0.29 0.29 -2.66; In -1.82 -1.13 -1.89; In -1.28 -2.21 1.31; O -2.83 0.54 -1.19; Sn 0.24 2.17 -2.27; O 0.11 2.62 1.82; O 3.18 -0.69 -1.05; O -1.48 2.78 -1.38", "imaginary_wavenumber_cm⁻¹": 1303}, "end": {"hydrogen_is": "a hydroxyl", "hydrogen": [{"nearest_O_Å": 0.993, "next_O_Å": 2.49, "between_those_O_Å": 2.73, "nearest_O's_metals": "In at 2.08 Å (4 O), In at 2.22 Å (5 O), In at 2.30 Å (6 O)", "Bader_charge_e": 0.49}], "trapped_electrons": {"of_the_highest_filled_level": "In with 5 O has 13% (and gains 0.56 e), In with 5 O has 9% (and gains 0.31 e)", "closest_of_those_metals": "In–In at 3.18 Å, against 3.36 in the perfect film"}}, "end_over_the_start_eV": {"r²SCAN": 0.29, "HSE06": 0.23, "DD-PBE0": 0.26, "HISS": 0.45, "HSE06, relaxed": 0.2}, "barrier_eV": {"r²SCAN": 0.87, "HSE06": 0.88, "DD-PBE0": 0.89, "HISS": 1.07, "HSE06, relaxed": 0.88}, "barrier's_range_across_methods": {"eV": 0.2, "percent_of_their_mean": 22}, "zero-point_change_eV": -0.05, "rates": {"100 °C": {"prefactor_THz": 99.0, "log10_of_the_rate_per_second": {"r²SCAN": 2.2, "HSE06": 2.2, "DD-PBE0": 1.9, "HISS": -0.5, "HSE06, relaxed": 2.1}, "range_in_decades": 2.8, "H's_rate_over_D's": 3.6}, "250 °C": {"prefactor_THz": 35.0, "log10_of_the_rate_per_second": {"r²SCAN": 5.2, "HSE06": 5.1, "DD-PBE0": 4.9, "HISS": 3.2, "HSE06, relaxed": 5.1}, "range_in_decades": 2.0, "H's_rate_over_D's": 2.0}, "400 °C": {"prefactor_THz": 25.0, "log10_of_the_rate_per_second": {"r²SCAN": 6.9, "HSE06": 6.8, "DD-PBE0": 6.7, "HISS": 5.4, "HSE06, relaxed": 6.8}, "range_in_decades": 1.5, "H's_rate_over_D's": 1.7}}, "notes": ["At the end, in r²SCAN, the highest filled level lies over the conduction edge or within 0.3 eV of it, so in a larger cell the band may take its electrons."]}, {"hop": "from H on metal to a hydroxyl", "saddles_on_the_way": 1, "H_moves_Å": [2.72], "film's_change": {"furthest_move": "O by 0.57 Å", "move_over_0.5_Å": "1 O", "bonds_broken": "1 In–O"}, "saddle": {"its_unstable_mode_moves_most": "H", "hydrogen": [{"nearest_O_Å": 1.458, "its_metals": "In at 1.89 Å (4 O), In at 2.04 Å (5 O)", "Bader_charge_e": -0.12}], "atoms_within_3.5_Å_of_the_moving_H_xyz": "H 0.00 0.00 0.00; O 0.39 0.97 1.02; In -1.59 -0.70 -0.74; In 1.43 -1.20 0.83; O -2.45 0.46 0.95; In 0.50 2.64 -0.33; Sn -0.91 0.58 2.65; O 1.06 1.76 -2.10; O 2.93 -0.15 -0.18; O -1.56 0.85 -2.47; O 0.76 -0.89 2.82; Sn 0.19 0.28 -3.30; O -2.37 -2.34 0.36; O -1.50 3.02 -0.47; O 0.44 -3.21 1.17", "imaginary_wavenumber_cm⁻¹": 1177}, "end": {"hydrogen_is": "a hydroxyl", "hydrogen": [{"nearest_O_Å": 0.973, "next_O_Å": 1.96, "between_those_O_Å": 2.71, "nearest_O's_metals": "Sn at 2.25 Å (7 O), In at 2.25 Å (5 O), In at 2.52 Å (5 O)", "Bader_charge_e": 0.55}], "trapped_electrons": {"of_the_highest_filled_level": "In with 4 O has 20% (and gains 0.66 e), In with 5 O has 15% (and gains 0.43 e)", "closest_of_those_metals": "In–In at 2.96 Å, against 3.36 in the perfect film"}}, "end_over_the_start_eV": {"r²SCAN": 0.2, "HSE06": 0.07, "DD-PBE0": 0.08, "HISS": 0.18, "HSE06, relaxed": 0.06}, "barrier_eV": {"r²SCAN": 1.18, "HSE06": 1.16, "DD-PBE0": 1.18, "HISS": 1.29, "HSE06, relaxed": 1.17}, "barrier's_range_across_methods": {"eV": 0.13, "percent_of_their_mean": 11}, "zero-point_change_eV": -0.01, "rates": {"100 °C": {"prefactor_THz": 11.0, "log10_of_the_rate_per_second": {"r²SCAN": -2.8, "HSE06": -2.6, "DD-PBE0": -2.9, "HISS": -4.4, "HSE06, relaxed": -2.7}, "range_in_decades": 1.8, "H's_rate_over_D's": 2.6}, "250 °C": {"prefactor_THz": 6.1, "log10_of_the_rate_per_second": {"r²SCAN": 1.5, "HSE06": 1.6, "DD-PBE0": 1.4, "HISS": 0.3, "HSE06, relaxed": 1.5}, "range_in_decades": 1.3, "H's_rate_over_D's": 1.8}, "400 °C": {"prefactor_THz": 5.0, "log10_of_the_rate_per_second": {"r²SCAN": 3.9, "HSE06": 4.0, "DD-PBE0": 3.9, "HISS": 3.0, "HSE06, relaxed": 4.0}, "range_in_decades": 1.0, "H's_rate_over_D's": 1.6}}}, {"hop": "H moves among the metals", "saddles_on_the_way": 1, "H_moves_Å": [3.62], "film's_change": {"furthest_move": "O by 0.59 Å", "move_over_0.5_Å": "2 O", "bonds_broken": "1 In–O"}, "saddle": {"its_unstable_mode_moves_most": "H", "hydrogen": [{"nearest_O_Å": 1.968, "its_metals": "In at 1.77 Å (4 O)", "Bader_charge_e": -0.24}], "atoms_within_3.5_Å_of_the_moving_H_xyz": "H 0.00 0.00 0.00; In 0.46 -1.25 1.17; O -1.53 0.97 -0.76; O 1.01 2.09 -0.55; O 2.31 -0.21 0.90; In 2.20 -0.42 -1.18; O -1.63 -1.62 1.26; O 1.11 -2.44 -0.65; O 0.09 -0.81 -2.72; Sn -0.89 2.83 -0.51; In -3.10 -0.63 0.07; In -1.69 0.51 -2.85; Ga -0.07 -2.61 -2.11", "imaginary_wavenumber_cm⁻¹": 337}, "end": {"hydrogen_is": "H on metal", "hydrogen": [{"nearest_O_Å": 2.286, "its_metals": "In at 1.79 Å (4 O), In at 2.05 Å (4 O)", "Bader_charge_e": -0.36}]}, "end_over_the_start_eV": {"r²SCAN": 1.39, "HSE06": 1.28, "DD-PBE0": 1.28, "HISS": 1.23, "HSE06, relaxed": 1.29}, "barrier_eV": {"r²SCAN": 1.98, "HSE06": 2.13, "DD-PBE0": 2.14, "HISS": 2.37, "HSE06, relaxed": 2.12}, "barrier's_range_across_methods": {"eV": 0.39, "percent_of_their_mean": 18}, "zero-point_change_eV": -0.06, "rates": {"100 °C": {"prefactor_THz": 120.0, "log10_of_the_rate_per_second": {"r²SCAN": -12.7, "HSE06": -14.7, "DD-PBE0": -14.9, "HISS": -18.0, "HSE06, relaxed": -14.6}, "range_in_decades": 5.3, "H's_rate_over_D's": 1.3}, "250 °C": {"prefactor_THz": 110.0, "log10_of_the_rate_per_second": {"r²SCAN": -5.1, "HSE06": -6.5, "DD-PBE0": -6.6, "HISS": -8.8, "HSE06, relaxed": -6.4}, "range_in_decades": 3.8, "H's_rate_over_D's": 1.3}, "400 °C": {"prefactor_THz": 110.0, "log10_of_the_rate_per_second": {"r²SCAN": -0.8, "HSE06": -1.9, "DD-PBE0": -2.0, "HISS": -3.8, "HSE06, relaxed": -1.9}, "range_in_decades": 2.9, "H's_rate_over_D's": 1.3}}}]}], "note_on_the_runs": "A run of rough relaxations has up to four, with the time of all and the steps of the longest.", "run_times": ["rough r²SCAN relaxations of a search, in our DFT code, 9 runs (155 atoms): 348 to 2,778 s each on 4 vCPUs (AMD EPYC, Intel Xeon).", "rough r²SCAN bands, with their saddles and descents, in our DFT code, 22 runs (155 atoms): 614 to 5,852 s each on 4 vCPUs (AMD EPYC, Intel Xeon).", "r²SCAN saddle search and single point, in our DFT code, 4 runs (155 atoms): 251 to 718 s each on 8 vCPUs (AMD EPYC, Intel Xeon).", "single points in HSE06, DD-PBE0, HISS, with the search for lower states, in our DFT code, 6 runs (155 atoms): 41 to 101 s each on one H100.", "HSE06 saddle search and single point, in our DFT code, 3 runs (155 atoms): 29 to 35 s each on one H100.", "r²SCAN relaxation and single point, in our DFT code, 3 runs (155 atoms): 238 to 782 s each on 8 vCPUs (AMD EPYC, Intel Xeon).", "HSE06 relaxation and single point, in our DFT code, 3 runs (155 atoms): 22 to 26 s each on one H100.", "the whole cell's rough r²SCAN force constants, by finite differences, in our DFT code, 4 runs (155 atoms): 157 to 201 s each on one H100."]}